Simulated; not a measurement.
{"series": "Sc in place of Cu at the dislocations of Cu", "what_changes": "the dislocation", "about": "These values are gathered from the members' own records, and the series may have further members that aren't given here. A pair of members is compared in the methods that have both. The methods disagree on it if two put it in opposite orders, each by more than any stated margin, and it's otherwise too close to tell if one is within that margin. Signs are counted likewise. A percentage is null where the mean size is within the margin. Agreement between methods doesn't show that they're right.", "quantities": [{"quantity": "the binding energy at the best place found, in eV (positive for attraction)", "methods_and_checks": ["Plane-wave PAW DFT, on periodic arrays of dislocations 1 to 4 nm apart. PBEsol relaxed the structures, or RPBE those of Fe, Co and Ni, and the other methods are single points. This kind of calculation narrowly missed its check against measurements. r²SCAN gave 9 of 13 bindings within a factor of 1.5 (median error 18%), while H in Al, N in Fe, O in Ta and Ag in Al were 36 to 70% too weak. Differences between like cases had 13 of 16 signs right, but a median error of 53%, where 50% was allowed. That covers only the hosts Al, Fe, Ni, Cu, Ag, Ta and W."], "members": [{"member": "1/2⟨110⟩ 60° dislocation", "RPBE": 0.4}, {"member": "1/2⟨110⟩ edge dislocation", "PBEsol": 0.5}]}]}